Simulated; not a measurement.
{"formula": "SiSe2", "space_group": "P2_1/c", "property": "electric field gradients and quadrupole couplings", "method": {"name": "r²SCAN+rVV10", "program": "dft", "known_error": "In our tests on 74 crystals, 83 quadrupole couplings of various elements lay typically 10% from the measured ones, and within 25% four times in five, though small ones can be far off."}, "notes": ["The gradients are for atoms at rest. Vzz is the tensor's principal value of largest size. A site's number counts its element's sites in the structure's order.", "The remaining notes are on the crystal's structure and ground state.", "A crystal with this formula and space group has been made, but this one began from another, predicted structure, and needn't have the same arrangement of atoms.", "The gap in r²SCAN+rVV10 is typically 20 to 30% too narrow, by our tests."], "structure": {"cell": {"a": 6.877, "b": 16.45, "c": 11.982, "beta": 90.69}, "sites": [["Si", "4e", 0.1616, 0.1543, 0.2789], ["Si", "4e", 0.1658, 0.5034, 0.2927], ["Si", "4e", 0.3355, 0.1507, 0.7227], ["Si", "4e", 0.336, 0.693, 0.2247], ["Se", "4e", 0.0888, 0.6707, 0.0996], ["Se", "4e", 0.1617, 0.0274, 0.2011], ["Se", "4e", 0.161, 0.2467, 0.1384], ["Se", "4e", 0.2236, 0.1119, 0.8938], ["Se", "4e", 0.281, 0.0347, 0.6219], ["Se", "4e", 0.3324, 0.6092, 0.3757], ["Se", "4e", 0.3379, 0.676, 0.7879], ["Se", "4e", 0.4177, 0.171, 0.3986]], "relaxed_in": "r²SCAN+rVV10", "starting_structure": "a guess, made by putting other elements into another crystal's structure, and relaxing or resizing it with learned potentials"}, "values": {"sites": {"Si1": {"Vzz_1e21_V_per_m2": 0.59, "asymmetry": 0.1}, "Si2": {"Vzz_1e21_V_per_m2": -0.26, "asymmetry": 0.46}, "Si3": {"Vzz_1e21_V_per_m2": -0.34, "asymmetry": 0.23}, "Si4": {"Vzz_1e21_V_per_m2": 0.91, "asymmetry": 0.17}, "Se1": {"Vzz_1e21_V_per_m2": -34.2, "asymmetry": 0.42, "Vzz_axis": "at 89° to its shortest bond (to Si)"}, "Se2": {"Vzz_1e21_V_per_m2": -35.6, "asymmetry": 0.45, "Vzz_axis": "at 89° to its shortest bond (to Si)"}, "Se3": {"Vzz_1e21_V_per_m2": -34.2, "asymmetry": 0.48, "Vzz_axis": "at 90° to its shortest bond (to Si)"}, "Se4": {"Vzz_1e21_V_per_m2": -34.4, "asymmetry": 0.44, "Vzz_axis": "at 90° to its shortest bond (to Si)"}, "Se5": {"Vzz_1e21_V_per_m2": -34.1, "asymmetry": 0.46, "Vzz_axis": "at 90° to its shortest bond (to Si)"}, "Se6": {"Vzz_1e21_V_per_m2": -34.9, "asymmetry": 0.41, "Vzz_axis": "at 89° to its shortest bond (to Si)"}, "Se7": {"Vzz_1e21_V_per_m2": -35.9, "asymmetry": 0.47, "Vzz_axis": "at 89° to its shortest bond (to Si)"}, "Se8": {"Vzz_1e21_V_per_m2": -33.9, "asymmetry": 0.43, "Vzz_axis": "at 89° to its shortest bond (to Si)"}}}, "ground_state": {"method": "r²SCAN+rVV10", "program": "dft", "energy_above_hull_meV_per_atom": 0, "magnetic_order": "none"}, "notes_on_the_results": {"notes": ["By Löwdin's projections, Se2's p orbital along the axis of Vzz holds 1.79 electrons, and the two across it 1.31 each on average; Se6's p orbital along the axis of Vzz holds 1.78 electrons, and the two across it 1.32 each on average; Se7's p orbital along the axis of Vzz holds 1.79 electrons, and the two across it 1.31 each on average. These counts move charge from anions to cations, so they compare only between sites with like neighbours, and to about 0.03 electron. In our tests such counts followed large changes of a gradient, but not always those of about 10%."]}, "run_times": {"this_property": ["r²SCAN+rVV10 single point with electric field gradients (48 atoms, 36 k-points): 52 s on 16 vCPUs (AMD EPYC).", "r²SCAN+rVV10 single point (48 atoms, 36 k-points): 90 s on 16 vCPUs (AMD EPYC).", "Together these used 38 vCPU-minutes."]}}